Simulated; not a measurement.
{"solid": "NbI5", "about": "A crystal that was tested as a rival to conductors in their atomic layer deposition. It may be unstable, or no solid at these temperatures. It was relaxed from 2 structures of databases, of which the lowest goes on, with no shaking. No other forms were searched, so this needn't be the lowest or the usual one.", "method": "Plane-wave PAW DFT, with no Hubbard U or spin–orbit coupling. rev-vdW-DF2 made the structures, and the other functionals are single points on those. Each energy had a search for lower electronic states, and is extrapolated to no smearing. optB88-vdW is close kin to rev-vdW-DF2, so their agreement shows little, and RPBE has no dispersion, which leaves layered and molecular crystals strained or unbound. Every functional's thermal terms come from rev-vdW-DF2's harmonic phonons (by phonopy), at a fixed volume, with no electronic, magnetic or configurational entropy. Melting, sublimation and other changes of phase are ignored.", "lab_check": "This sort of solid hasn't been checked against measurements here.", "formation_in_eV_an_atom": {"from": "solid Nb and I₂ as an ideal gas at 1 bar", "static_energy": {"rev-vdW-DF2": -0.771, "r²SCAN+rVV10": -0.861, "optB88-vdW": -0.849, "RPBE": -0.426}, "agreement_on_that": "The methods agree on the sign, and range over 0.43 eV an atom, or 60% of their mean.", "enthalpy_at_298_K": {"rev-vdW-DF2": -0.754, "r²SCAN+rVV10": -0.844, "optB88-vdW": -0.832, "RPBE": -0.409}, "free_energy_at_200_°C": {"rev-vdW-DF2": -0.447, "r²SCAN+rVV10": -0.537, "optB88-vdW": -0.525, "RPBE": -0.102}, "free_energy_at_300_°C": {"rev-vdW-DF2": -0.384, "r²SCAN+rVV10": -0.474, "optB88-vdW": -0.462, "RPBE": -0.039}, "free_energy_at_400_°C": {"rev-vdW-DF2": -0.323, "r²SCAN+rVV10": -0.413, "optB88-vdW": -0.401, "RPBE": 0.023}}, "in_rev-vdW-DF2": {"space_group": "P-1 (2)", "volume_in_Å³_an_atom": 38.78, "shortest_distances_in_Å": {"I–Nb": 2.66}, "structure": {"cell": {"a_Å": 7.056, "b_Å": 7.64, "c_Å": 10.371, "alpha": 109.0, "beta": 90.978, "gamma": 116.279}, "fractional_positions": "Nb 0.1069 0.2228 0.2234; Nb 0.8931 0.7772 0.7766; I 0.8722 0.3882 0.1497; I 0.7534 0.8106 0.0459; I 0.3172 0.0050 0.2501; I 0.6828 0.9950 0.7499; I 0.2466 0.1894 0.9541; I 0.1278 0.6118 0.8503; I 0.4609 0.5921 0.3364; I 0.9244 0.1869 0.4422; I 0.5391 0.4079 0.6636; I 0.0756 0.8131 0.5578"}, "other_forms": [{"space_group": "P2_1/c (14)", "higher_by_eV_an_atom": 0.012}], "phonons": {"atoms_in_the_supercell": 36, "highest_in_cm⁻¹_with_no_LO–TO_splitting": 226, "zero_point_energy_in_eV_an_atom": 0.017, "entropy_at_298_K_in_J/K_a_mole_of_formula_units": 309.0}}, "Kohn–Sham_gap_in_eV_on_the_k-mesh,_which_can_miss_the_band_edges_or_a_crossing": {"rev-vdW-DF2": 0.71, "r²SCAN+rVV10": 0.89, "optB88-vdW": 0.71, "RPBE": 0.76}, "doubts": ["Some of these results are doubtful; see the notes after them."], "notes_on_the_results": {"doubts": ["0.6% of its modes are imaginary, down to 31i cm⁻¹, so either this structure would distort or the supercell or its k-mesh is too small. They count as 50 cm⁻¹, which makes its entropy doubtful."]}, "run_times": ["rev-vdW-DF2 relaxation of a crystal, 2 runs (12 to 24 atoms): 23 to 30 s each on 16 vCPUs (AMD EPYC).", "rev-vdW-DF2 single point, with a search for lower electronic states, 2 runs (12 to 24 atoms): 31 to 37 s each on 16 vCPUs (AMD EPYC).", "r²SCAN+rVV10 single point, with a search for lower electronic states (12 atoms): 46 s on 16 vCPUs (AMD EPYC).", "optB88-vdW single point, with a search for lower electronic states (12 atoms): 30 s on 16 vCPUs (AMD EPYC).", "RPBE single point, with a search for lower electronic states (12 atoms): 19 s on 16 vCPUs (AMD EPYC).", "rev-vdW-DF2 forces for phonopy's finite displacements, in the DFT code (36 atoms): 257 s on 16 vCPUs (AMD EPYC)."]}